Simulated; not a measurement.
{"series": "The Σ21 (541)[-111] symmetric tilt boundary in CsCl type crystals", "what_changes": "the crystal", "about": "These values are gathered from the members' own records, and the series may have further members that aren't given here. A pair of members is compared in the methods that have both. The methods disagree on it if two put it in opposite orders, each by more than any stated margin, and it's otherwise too close to tell if one is within that margin. Signs are counted likewise. A percentage is null where the mean size is within the margin. Agreement between methods doesn't show that they're right.", "quantities": [{"quantity": "the boundary's energy, in J/m²", "methods_and_checks": [{"for": ["CoAl"], "about": "DFT at 0 K in the DFT code, on the lowest form that a search with potentials found, but for any that was set aside. The boundary has the crystal's own composition. The parted faces keep the boundary's repeat, with no larger reconstruction, and may keep part of the boundary. A larger repeat or a further search may find a weaker cut. Our energies of conducting compounds' boundaries have no lab check, as we found no usable measurement."}, {"for": ["IrAl", "NiAl", "RhAl", "RuAl"], "about": "DFT at 0 K in the DFT code, on the lowest form that a search with potentials found, but for any that was set aside. r²SCAN relaxed it, and PBEsol and RPBE are single points, scaled to their own bulk volumes. The boundary has the crystal's own composition. The parted faces keep the boundary's repeat, with no larger reconstruction, and may keep part of the boundary. A larger repeat or a further search may find a weaker cut. Our energies of conducting compounds' boundaries have no lab check, as we found no usable measurement."}], "members": [{"member": "CoAl"}, {"member": "IrAl", "r²SCAN": 1.313, "PBEsol": 1.26, "RPBE": 1.088}, {"member": "NiAl", "note": "On average its cut runs about 2 Å to one side of the boundary's plane, so one face may keep most or all of the boundary.", "r²SCAN": 1.245, "PBEsol": 1.167, "RPBE": 1.022}, {"member": "RhAl", "r²SCAN": 1.472, "PBEsol": 1.42, "RPBE": 1.234}, {"member": "RuAl", "r²SCAN": 1.627, "PBEsol": 1.617, "RPBE": 1.439}]}, {"quantity": "the work of separation, in J/m²", "methods_and_checks": [{"for": ["CoAl"], "about": "DFT at 0 K in the DFT code, on the lowest form that a search with potentials found, but for any that was set aside. The boundary has the crystal's own composition. The parted faces keep the boundary's repeat, with no larger reconstruction, and may keep part of the boundary. A larger repeat or a further search may find a weaker cut. Our energies of conducting compounds' boundaries have no lab check, as we found no usable measurement."}, {"for": ["IrAl", "NiAl", "RhAl", "RuAl"], "about": "DFT at 0 K in the DFT code, on the lowest form that a search with potentials found, but for any that was set aside. r²SCAN relaxed it, and PBEsol and RPBE are single points, scaled to their own bulk volumes. The boundary has the crystal's own composition. The parted faces keep the boundary's repeat, with no larger reconstruction, and may keep part of the boundary. A larger repeat or a further search may find a weaker cut. Our energies of conducting compounds' boundaries have no lab check, as we found no usable measurement."}], "members": [{"member": "CoAl"}, {"member": "IrAl", "r²SCAN": 3.1, "PBEsol": 3.28, "RPBE": 2.54}, {"member": "NiAl", "note": "On average its cut runs about 2 Å to one side of the boundary's plane, so one face may keep most or all of the boundary.", "r²SCAN": 2.64, "PBEsol": 2.8, "RPBE": 2.13}, {"member": "RhAl", "r²SCAN": 2.87, "PBEsol": 3.06, "RPBE": 2.32}, {"member": "RuAl", "r²SCAN": 3.61, "PBEsol": 3.83, "RPBE": 3.02}]}, {"quantity": "the excess volume, in Å³/Å²", "methods_and_checks": [{"for": ["CoAl"], "about": "DFT at 0 K in the DFT code, on the lowest form that a search with potentials found, but for any that was set aside. The boundary has the crystal's own composition. The parted faces keep the boundary's repeat, with no larger reconstruction, and may keep part of the boundary. A larger repeat or a further search may find a weaker cut. Our energies of conducting compounds' boundaries have no lab check, as we found no usable measurement."}, {"for": ["IrAl", "NiAl", "RhAl", "RuAl"], "about": "DFT at 0 K in the DFT code, on the lowest form that a search with potentials found, but for any that was set aside. r²SCAN relaxed it, and PBEsol and RPBE are single points, scaled to their own bulk volumes. The boundary has the crystal's own composition. The parted faces keep the boundary's repeat, with no larger reconstruction, and may keep part of the boundary. A larger repeat or a further search may find a weaker cut. Our energies of conducting compounds' boundaries have no lab check, as we found no usable measurement."}], "members": [{"member": "CoAl"}, {"member": "IrAl", "r²SCAN": 0.35}, {"member": "NiAl", "note": "On average its cut runs about 2 Å to one side of the boundary's plane, so one face may keep most or all of the boundary.", "r²SCAN": 0.21}, {"member": "RhAl", "r²SCAN": 0.34}, {"member": "RuAl", "r²SCAN": 0.28}]}]}